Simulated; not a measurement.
{"formula": "Ca5Ge2P", "space_group": "I4/mcm", "property": "orbital make-up of the electronic states", "method": {"name": "r²SCAN, with Löwdin's projections of the states", "program": "our DFT code", "known_error": "In our tests on 61 crystals, our DFT code and VASP agreed within 0.05 eV on a centre and 1 point on a share nine times in ten, but another choice of orbitals often changes a share by 10 to 60% of itself, and typically moves a centre by 0.1 eV, or by 0.3 for an early metal's d and 0.7 for a metal's p."}, "notes": ["Our DFT code projects the states on free atoms' orbitals, made orthogonal by Löwdin's method, and our own script averages over energy, so counts and shares are approximate.", "A shell's centre is the mean energy of the middle 80% of its filled states, over all its element's atoms, and its marks are the means around their 10% and 90% points. Its count includes its share of the bonds, so a formally empty shell has one too.", "Energies are from the valence-band top, and states are counted down to −17 eV. A shell may have gaps between its marks, so its centre is a mean and needn't be a level. Weight in a distant band can pull a mark far out, and the centre too.", "The shares of the highest filled and the lowest empty state are means over any states that are degenerate with them. Those within 0.3 eV can differ, since a flatter band nearby can outweigh that state.", "The rest of the states lies in shells that aren't named, such as most elements' outer s, or in no orbital, as between the atoms. At the lowest empty state it is so large that the named shells are a poor description. Most metals' empty p shells aren't projected on, so their neighbours' counts and shares take in part of that weight.", "The empty d shell of Ca is projected on for the shares, and not for the counts.", "The d shell of Ca is wide enough to take in part of the neighbours' states, so its weight in the filled states can be too high.", "The remaining notes are on the crystal's structure and ground state.", "r²SCAN can choose the wrong magnetic order, or give one to a crystal that really has none."], "caution": "The crystal's structure or ground state is in some doubt; see the notes after the results.", "structure": {"cell": {"a": 7.641, "c": 14.247}, "sites": [["Ca", "4c", 0, 0, 0], ["Ca", "16l", 0.1724, 0.6724, 0.1452], ["Ge", "8h", 0.3804, 0.8804, 0], ["P", "4a", 0, 0, 0.25]], "relaxed_in": "r²SCAN", "starting_structure": "a guess, made by putting other elements into a known structure and scaling its cell"}, "values": {"filled_shells": {"Ge 4s": {"electrons_per_atom": 1.6, "centre_eV": -8.02, "lower_mark_eV": -9.4, "upper_mark_eV": -5.5}, "Ge 4p": {"electrons_per_atom": 4.1, "centre_eV": -1.72, "lower_mark_eV": -3.8, "upper_mark_eV": -0.6}, "P 3p": {"electrons_per_atom": 4.9, "centre_eV": -2.4, "lower_mark_eV": -3.3, "upper_mark_eV": -1.4}}, "shares_within_0.3_eV_of_the_valence_band_top_percent": {"Ca 3d": 53, "P 3p": 11, "Ge 4p": 9, "Ge 4s": 1, "the rest": 25}, "shares_within_0.3_eV_of_the_conduction_band_bottom_percent": {"Ca 3d": 61, "Ge 4p": 4, "P 3p": 2, "Ge 4s": 1, "the rest": 32}, "shares_of_the_highest_filled_state_percent": {"Ca 3d": 57, "P 3p": 14, "Ge 4p": 5, "Ge 4s": 1, "the rest": 23}, "shares_of_the_lowest_empty_state_percent": {"Ca 3d": 39, "Ge 4p": 8, "Ge 4s": 3, "P 3p": 3, "the rest": 47}}, "ground_state": {"method": "r²SCAN", "program": "our DFT code", "energy_above_hull_meV_per_atom": 48, "magnetic_order": "antiferromagnetic"}, "notes_on_the_results": {"notes": ["The remaining notes are on the crystal's structure and ground state.", "Each spin is spread over several atoms or lies between them. The spin density's absolute value adds up to 0.91 μB per formula unit, and the moments within atomic spheres, without their signs, to 0.24. The state that counts as parallel spins has a net moment of 0.97 μB per formula unit.", "In r²SCAN, a gap as narrow as this crystal's is often half the real one, or less."]}, "run_times": {"this_property": ["Our DFT code, r²SCAN single point with density of states, 2 runs (32 atoms, 48 k-points, 256-point k-mesh for the density of states, spin-polarised): 3.2 to 3.4 min each on 16 vCPUs (Intel Xeon).", "Of these, the runs added for the analysis of the shells (methods run: r²SCAN) used 54 vCPU-minutes.", "A calculation may also rest on runs that weren't added for it."]}}